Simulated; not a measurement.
{"formula": "K2Cd2PoO6", "space_group": "C2/m", "property": "effective masses", "method": {"name": "r²SCAN without spin–orbit coupling or phonons, as the bare bands' conductivity masses, averaged over each edge's carriers at 300 K", "program": "The DFT code and BoltzTraP2 26.3.1"}, "notes": ["A carrier's mass is the harmonic mean over directions.", "The distance to the next band is the least at one k-point, among the states within 0.1 eV of the edge.", "Spin–orbit coupling on its heavy atoms can change the masses markedly.", "Coordinates of k are in the reciprocal axes of the conventional cell.", "The remaining notes are on the crystal's structure and ground state.", "Nearly all the compounds of Po from which the hull is built are copies of like elements' compounds, so a missing competing phase is likelier than usual.", "The gap of an oxide of Zn, Cd, In or tetravalent Sn in r²SCAN is often half the real one."], "caution": "Some of these results are doubtful; see the notes after them.", "structure": {"cell": {"a": 5.874, "b": 9.897, "c": 6.581, "beta": 109.2}, "sites": [["K", "4g", 0, 0.1793, 0], ["Cd", "4h", 0, 0.3365, 0.5], ["Po", "2c", 0, 0, 0.5], ["O", "4i", 0.2266, 0, 0.317], ["O", "8j", 0.2124, 0.1516, 0.6844]], "relaxed_in": "r²SCAN", "starting_structure": "a guess, made by putting other elements into another crystal's structure, with its cell estimated from like compounds, by learned potentials and a fit to DFT's volumes"}, "values": {"electron_mass_mₑ": 0.53, "electron_masses_by_direction_mₑ": {"along b": 0.47, "at 6° from a": 0.48, "at 6° from the normal to the ab plane": 0.71}, "electron_density_of_states_mass_mₑ": 0.52, "effective_density_of_conduction_states_at_300_K_per_cm3": 9.4e+18, "conduction_bottom_at": "Γ", "distance_to_the_next_conduction_band_eV": 3.12, "hole_mass_mₑ": 6.3, "hole_masses_by_direction_mₑ": {"along b": 3.2, "at 8° from the normal to the bc plane": 7.9, "at 8° from c": 33}, "hole_density_of_states_mass_mₑ": 11, "effective_density_of_valence_states_at_300_K_per_cm3": 9.6e+20, "valence_top_at": "near k = (0.22, 1, −0.18)", "distance_to_the_next_valence_band_eV": 0.07}, "ground_state": {"method": "r²SCAN", "program": "dft", "energy_above_hull_meV_per_atom": 0, "magnetic_order": "none"}, "notes_on_the_results": {"notes": ["The gap of these bands, 1.46 eV, is well under HSE06's with spin–orbit coupling, 2.49, so their edges may be other states than the real ones, or have other shapes."], "on_the_method": {"known_error": "We have no test on bands as narrow as its holes', whose masses depend strongly on the functional, and whose real carriers often hop as small polarons."}}, "run_times": {"this_property": ["r²SCAN single point with band energies, 2 runs (11 atoms, 63 k-points): 5 s (bands at 1 k-point) and 30 s (bands at 88 k-points) on 4 vCPUs.", "r²SCAN single point with band energies, 4 runs (11 atoms, 63 k-points): from 10 s (bands at 224 k-points) to 19 s (bands at 320 k-points) on 16 vCPUs (Intel Xeon), summing to 57 s.", "BoltzTraP2, band interpolation and Boltzmann transport (11 atoms, 5 bands, 574 irreducible k-points): 10 s on 4 vCPUs (Intel Xeon).", "Together these used 18 vCPU-minutes."]}}